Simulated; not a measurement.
{"formula": "FrPd2O3", "space_group": "R-3m", "property": "effective masses", "method": {"name": "r²SCAN without spin–orbit coupling or phonons, as the bare bands' conductivity masses, averaged over each edge's carriers at 300 K", "program": "The DFT code and BoltzTraP2 26.3.1"}, "notes": ["A carrier's mass is the harmonic mean over directions.", "The distance to the next band is the least at one k-point, among the states within 0.1 eV of the edge.", "Spin–orbit coupling on its heavy atoms can change the masses markedly.", "Values are capped at 50 mₑ. A heavier mass is only rough, and the interpolation's noise can make it far too light.", "Coordinates of k are in the reciprocal axes of the conventional cell.", "The remaining notes are on the crystal's structure and ground state.", "Nearly all the compounds of Fr from which the hull is built are copies of like elements' compounds, so a missing competing phase is likelier than usual.", "With spin–orbit coupling a gap in r²SCAN is usually too narrow, so it needn't be nearer the real one than the gap without."], "caution": "Some of these results are doubtful; see the notes after them.", "values": {"electron_mass_mₑ": 7.5, "electron_masses_by_direction_mₑ": {"in the ab plane": 6.7, "along c": 9.6}, "electron_density_of_states_mass_mₑ": 18, "effective_density_of_conduction_states_at_300_K_per_cm3": 1.9e+21, "conduction_bottom_at": "near k = (0.28, 0.28, 0)", "distance_to_the_next_conduction_band_eV": 0.0, "hole_mass_mₑ": 2.5, "hole_masses_by_direction_mₑ": {"in the ab plane": 1.7, "along c": "over 50"}, "hole_density_of_states_mass_mₑ": 6.5, "effective_density_of_valence_states_at_300_K_per_cm3": 4.2e+20, "valence_top_at": "zone-boundary point k = (0, 0, 1.5)", "distance_to_the_next_valence_band_eV": 0.0}, "structure": {"cell": {"a": 6.242, "c": 20.628}, "sites": [["Fr", "6c", 0, 0, 0.1715], ["Pd", "3a", 0, 0, 0], ["Pd", "9e", 0.5, 0, 0], ["O", "18h", 0.1659, 0.8341, 0.7132]], "relaxed_in": "r²SCAN", "starting_structure": "a guess, made by putting other elements into another crystal's structure, with its cell estimated from like compounds, by learned potentials and a fit to DFT's volumes"}, "ground_state": {"method": "r²SCAN", "program": "dft", "energy_above_hull_meV_per_atom": 0, "magnetic_order": "none"}, "notes_on_the_results": {"notes": ["Holes, whose edge lies at the zone-boundary point k = (0, 0, 1.5): 1.67 mₑ in the ab plane and 190 along c, with a harmonic mean of 2.49. Their density-of-states mass, with all bands and valleys, is 6.50 mₑ. Two bands meet at the edge, to within 5 meV.", "HSE06 puts the conduction bottom at zone-boundary point k = (0.5, 0, 0.5), so the electrons' masses may differ from these.", "The gap of these bands, 0.76 eV, is well under HSE06's with spin–orbit coupling, 1.78, so their edges may be other states than the real ones, or have other shapes.", "The remaining notes are on the crystal's structure and ground state.", "In our tests on compounds of Rh, Ir, Pd, Pt or Au with oxygen or a halogen, so narrow a gap in r²SCAN was typically 45 to 65% narrower than HSE06's, which may itself be too wide."], "on_the_method": {"known_error": "We have no test on bands as narrow as its electrons', whose masses depend strongly on the functional, and whose real carriers often hop as small polarons."}}, "run_times": {"this_property": ["r²SCAN single point with band energies (12 atoms, 100 k-points, bands at 32 k-points): 23 s on 4 vCPUs (Intel Xeon).", "r²SCAN single point with band energies, 4 runs (12 atoms, 100 k-points): from 9 s (bands at 213 k-points) to 31 s (bands at 320 k-points) on 16 vCPUs, summing to 80 s.", "BoltzTraP2, band interpolation and Boltzmann transport (12 atoms, 4 bands, 421 irreducible k-points): 6 s on 4 vCPUs (AMD EPYC).", "Together these used 23 vCPU-minutes."]}}